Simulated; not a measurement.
{"material": "Fm-3m ZrO₂(110) on R-3c AlF₃(01-12)", "family": "junctions of semiconductors and insulators", "design": {"substrate": "AlF3", "film": "ZrO2 Fm-3m", "fit": 1}, "method": "One abrupt interface between two stoichiometric slabs in vacuum, at 0 K, with the film strained to the substrate. Indices are on the axes of each space group's standard setting. Each crystal was relaxed beforehand in r²SCAN+rVV10 in VASP. The learned potential PET-MAD ranked its faces and endings, and with D3 chose the arrangement, and but for magnetic metals and some other magnets set the film's thinning and inner displacements and each slab's far face, which DFT holds as they are. r²SCAN+rVV10 in our DFT code (PAW, 480 eV, dipole correction) relaxed up to 6 Å on each side of the interface, and the same atoms of each slab alone, for up to three pairs of endings. The values are those of the pair with the highest work of separation less the cost of its two cuts, which is the potential's less what the bare slabs gain in DFT. Band edges are those of the unstrained bulk crystals in HSE06, plus any spin–orbit shift from r²SCAN in VASP, lined up by the atoms' potentials in each slab's middle, and followed to the interface along any field there.", "check_against_measurements": {"summary": "The valence offsets were compared with published measurements on 103 pairs, whatever face was measured, and the conduction offsets on 40, many of them derived from measured gaps. They were 0.91 and 0.93 eV off (root mean square). Half of the valence offsets were within 0.38 eV, but 19 missed by over 1 eV, and the worst by 3.9 eV. Sorted afterwards, those with a face that is said to be made neutral by a partly filled plane, or with a warning of a field, did no better than predicting no change, and those with a gap of over 6 eV were about 1.2 eV off. The work and the dipole are unchecked. About a fifth of the library was added after this comparison: most of its magnets, ordered alloys and semimetals, every crystal of over 24 atoms, and those with Pr, Nd or a noble gas.", "properties": {"valence offset": {"bar": "missed, with a mean error in a change of 0.92 eV, against a bar of 0.35 and 1.76 for predicting no change", "least_change_taken_as_resolved": "0.95 eV"}, "conduction offset": {"bar": "missed, with a mean error in a change of 0.70 eV, against a bar of 0.35 and 1.42 for predicting no change", "least_change_taken_as_resolved": "0.95 eV"}}}, "known_limit": "Our DFT code often warns that a k-mesh, which is shifted off Γ, lacks the crystal's symmetry. For 107 bulk crystals with that warning, the HSE06 gaps were within 0.1 eV of VASP's. Its effect on the slabs is untested.", "warnings": ["Nothing tests how far the two crystals would react in time, or whether this interface could be grown. Other faces, endings or oxygen contents can give very different values."], "caution": "Some of these results are doubtful; see the notes after them.", "substrate": {"formula": "AlF3", "space_group": "R-3c", "lattice_lengths_A": [4.795, 4.795, 12.48], "face": "(01-12)", "cells_in_the_ending": 1, "outer_planes_before_relaxing": "F, F₂ at 1.4 Å, Al₂ at 1.7 Å, F₂ at 2.1 Å (the cut goes through a plane of F₂, and leaves it partly filled, with F)", "on_the_relaxed_bare_face": "each element's outermost atom lies at a depth of 0.0 Å for F and 1.6 Å for Al", "hse06_gap_eV": 10.75, "r2scan_rvv10_gap_without_spin_orbit_coupling_eV": 9.22, "spin_orbit_coupling_included": false, "bare_ionisation_energy_eV": 13.55, "bare_electron_affinity_eV": 2.81}, "film": {"formula": "ZrO2", "space_group": "Fm-3m", "lattice_lengths_A": [5.081, 5.081, 5.081], "face": "(110)", "cells_in_the_ending": 1, "outer_planes_before_relaxing": "ZrO₂, ZrO₂ at 1.8 Å", "on_the_relaxed_bare_face": "each element's outermost atom lies at a depth of 0.0 Å for O and 0.3 Å for Zr", "note": "The lattice lengths are the unstrained crystal's, and the bare levels the strained film's.", "hse06_gap_eV": 5.0, "r2scan_rvv10_gap_without_spin_orbit_coupling_eV": 3.89, "spin_orbit_coupling_included": true, "bare_ionisation_energy_eV": 6.39, "bare_electron_affinity_eV": 1.4}, "fit": "4 cells of ZrO₂(110) on 3 of AlF₃(01-12), with [001] along [01-1-1], in 71.9 Å² and 276 atoms; the film is strained by +0.1% and −1.7% in the plane and +0.4% along its normal", "values": {"valence_offset_eV": 7.7, "conduction_offset_eV": 1.95, "work_of_separation_J_per_m2": 0.55, "shortest_distance_across_A": 2.23, "interface_dipole_eV": 0.54, "alignment": "staggered (type II), with the lower conduction edge in AlF₃ and the higher valence edge in ZrO₂"}, "standard_errors": {}, "definitions": {"valence_offset_eV": "The film's valence edge less the substrate's.", "conduction_offset_eV": "The film's conduction edge less the substrate's.", "work_of_separation_J_per_m2": "The energy to part the interface into two relaxed slabs, with the film still strained.", "shortest_distance_across_A": "The shortest distance between an atom of the substrate and one of the film.", "interface_dipole_eV": "How far joining raises the film's levels against the substrate's, from where a common vacuum level puts them."}, "search": ["the learned potential PET-MAD, with D3's dispersion, relaxed 32 placings, and has a work of separation of 0.82 J/m² for this one", "AlF₃ ends, before relaxing and in one cell of its face, in F, F₂ at 1.4 Å, Al₂ at 1.7 Å, F₂ at 2.1 Å (the cut goes through a plane of F₂, and leaves it partly filled, with F)", "ZrO₂ ends, before relaxing and in one cell of its face, in ZrO₂, ZrO₂ at 1.8 Å"], "other_endings": [], "bonding": "shortest distance across 2.23 Å (Zr–F, the film's atom first); contacts within 1.17 times their covalent radii and 0.7 Å of both atoms' shortest: Zr–F 4.2 per nm² at 2.23–2.42 Å", "structure": {"cell_A": [[0.0, 4.997, 0.0], [-14.385, 0.0, 0.0], [0.0, 0.0, 56.0]], "symbols": "F F F Al Al F F F F F F Al Al F F F F F F Al Al F F F F F F Al Al F F F F F F Al Al F F F F F F Al Al F F F F F F Al Al F F F F F F Al Al F F F F F F Al Al F F F F F F Al Al F F F F F F Al Al F F F F F F Al Al F F F F F F Al Al F F F F F F Al Al F F F F F F Al Al F F F F F F Al Al F F F F F F Al Al F F F F F F Al Al F F F Zr O O Zr O O Zr O O Zr O O Zr O O Zr O O Zr O O Zr O O Zr O O Zr O O Zr O O Zr O O Zr O O Zr O O Zr O O Zr O O Zr O O Zr O O Zr O O Zr O O Zr O O Zr O O Zr O O Zr O O Zr O O Zr O O Zr O O Zr O O Zr O O Zr O O Zr O O Zr O O Zr O O Zr O O Zr O O Zr O O Zr O O Zr O O Zr O O Zr O O Zr O O Zr O O Zr O O Zr O O", "substrate_atoms": 144, "positions_from_the_learned_potential_A": [[-5.28, 1.12, 7.56], [-8.07, 2.05, 8.94], [-8.48, 4.5, 8.88], [-4.76, 0.99, 9.14], [-7.2, 3.46, 9.49], [-6.16, 4.88, 9.6], [-5.74, 2.48, 9.65], [-7.74, 3.39, 11.13], [-9.12, 0.88, 10.99], [-5.76, 4.3, 12.43], [-6.24, 1.81, 12.43], [-7.19, 3.29, 12.83], [-4.79, 0.79, 12.75], [-8.63, 2.27, 13.15], [-8.15, 4.77, 13.15], [-5.28, 0.69, 14.53], [-6.71, 3.19, 14.53], [-8.15, 1.61, 15.91], [-8.63, 4.11, 15.91], [-4.8, 0.59, 16.26], [-7.19, 3.09, 16.26], [-6.24, 4.57, 16.61], [-5.75, 2.07, 16.61], [-7.68, 2.99, 17.98], [-9.11, 0.49, 17.98], [-5.75, 3.91, 19.36], [-6.24, 1.41, 19.36], [-7.19, 2.89, 19.71], [-4.8, 0.4, 19.71], [-8.63, 1.88, 20.06], [-8.15, 4.38, 20.06], [-5.28, 0.3, 21.44], [-6.71, 2.8, 21.44], [-8.12, 1.2, 22.87], [-8.62, 3.7, 22.89], [-4.77, 0.19, 23.11], [-7.16, 2.68, 23.2], [-6.21, 4.17, 23.57], [-5.72, 1.66, 23.56], [-7.66, 2.54, 25.02], [-9.09, 0.1, 24.94], [-5.73, 3.55, 26.17], [-6.23, 0.92, 26.36], [-7.1, 2.49, 26.77], [-9.51, 0.03, 26.61], [-8.56, 1.41, 27.23], [-8.19, 3.93, 27.14], [-6.23, 2.49, 28.27], [-0.48, 1.12, 7.56], [-3.28, 2.05, 8.94], [-3.69, 4.5, 8.88], [-14.35, 0.99, 9.14], [-2.4, 3.46, 9.49], [-1.37, 4.88, 9.6], [-0.94, 2.48, 9.65], [-2.94, 3.39, 11.13], [-4.33, 0.88, 10.99], [-0.96, 4.3, 12.43], [-1.44, 1.81, 12.43], [-2.39, 3.29, 12.83], [-14.38, 0.79, 12.75], [-3.84, 2.27, 13.15], [-3.35, 4.77, 13.15], [-0.48, 0.69, 14.53], [-1.91, 3.19, 14.53], [-3.35, 1.61, 15.91], [-3.84, 4.11, 15.91], [-0.0, 0.59, 16.26], [-2.4, 3.09, 16.26], [-1.44, 4.57, 16.61], [-0.96, 2.07, 16.61], [-2.88, 2.99, 17.98], [-4.31, 0.49, 17.98], [-0.96, 3.91, 19.36], [-1.44, 1.41, 19.36], [-2.4, 2.89, 19.71], [-0.0, 0.4, 19.71], [-3.84, 1.88, 20.06], [-3.35, 4.38, 20.06], [-0.48, 0.3, 21.44], [-1.91, 2.8, 21.44], [-3.32, 1.2, 22.8], [-3.84, 3.68, 22.83], [-14.38, 0.19, 23.11], [-2.39, 2.68, 23.16], [-1.43, 4.17, 23.55], [-0.94, 1.67, 23.56], [-2.89, 2.59, 24.95], [-4.17, 0.12, 24.82], [-1.03, 3.55, 26.35], [-1.53, 0.94, 26.32], [-2.46, 2.48, 26.71], [-4.74, 4.98, 26.44], [-3.91, 1.41, 27.04], [-3.48, 3.95, 27.09], [-1.9, 2.36, 28.33], [-10.07, 1.12, 7.56], [-12.87, 2.05, 8.94], [-13.28, 4.5, 8.88], [-9.56, 0.99, 9.14], [-11.99, 3.46, 9.49], [-10.96, 4.88, 9.6], [-10.54, 2.48, 9.65], [-12.53, 3.39, 11.13], [-13.92, 0.88, 10.99], [-10.55, 4.3, 12.43], [-11.03, 1.81, 12.43], [-11.98, 3.29, 12.83], [-9.58, 0.79, 12.75], [-13.43, 2.27, 13.15], [-12.94, 4.77, 13.15], [-10.07, 0.69, 14.53], [-11.5, 3.19, 14.53], [-12.94, 1.61, 15.91], [-13.43, 4.11, 15.91], [-9.59, 0.59, 16.26], [-11.99, 3.09, 16.26], [-11.03, 4.57, 16.61], [-10.55, 2.07, 16.61], [-12.47, 2.99, 17.98], [-13.9, 0.49, 17.98], [-10.55, 3.91, 19.36], [-11.03, 1.41, 19.36], [-11.99, 2.89, 19.71], [-9.59, 0.4, 19.71], [-13.43, 1.88, 20.06], [-12.94, 4.38, 20.06], [-10.07, 0.3, 21.44], [-11.5, 2.8, 21.44], [-12.92, 1.21, 22.85], [-13.42, 3.68, 22.83], [-9.58, 0.2, 23.14], [-11.96, 2.69, 23.17], [-11.01, 4.18, 23.55], [-10.52, 1.68, 23.56], [-12.36, 2.63, 24.98], [-13.85, 0.05, 24.82], [-10.6, 3.63, 26.67], [-10.95, 1.08, 26.55], [-12.09, 2.53, 26.76], [-0.04, 0.01, 26.44], [-13.6, 1.49, 26.86], [-13.1, 4.05, 27.04], [-12.05, 2.35, 28.45], [-9.1, 2.4, 48.19], [-10.9, 3.61, 48.44], [-10.9, 1.19, 48.44], [-10.9, 4.89, 46.77], [-9.1, 1.14, 46.6], [-9.1, 3.65, 46.6], [-9.1, 2.4, 44.73], [-10.9, 3.65, 44.8], [-10.9, 1.15, 44.8], [-10.9, 4.9, 43.01], [-9.1, 1.15, 43.01], [-9.1, 3.65, 43.01], [-9.1, 2.4, 41.2], [-10.9, 3.65, 41.2], [-10.9, 1.15, 41.2], [-10.9, 4.9, 39.4], [-9.1, 1.15, 39.4], [-9.1, 3.65, 39.4], [-9.1, 2.4, 37.6], [-10.9, 3.65, 37.6], [-10.9, 1.15, 37.6], [-10.9, 4.9, 35.79], [-9.1, 1.15, 35.79], [-9.1, 3.65, 35.79], [-9.1, 2.4, 34.07], [-10.91, 3.73, 34.02], [-10.91, 1.24, 34.02], [-10.89, 4.86, 32.06], [-9.08, 1.08, 32.27], [-9.11, 3.59, 32.28], [-9.1, 2.37, 30.67], [-10.82, 3.63, 30.39], [-10.84, 1.18, 30.42], [-12.7, 2.4, 48.19], [-0.11, 3.61, 48.44], [-0.11, 1.19, 48.44], [-0.11, 4.89, 46.77], [-12.7, 1.14, 46.6], [-12.7, 3.65, 46.6], [-12.7, 2.4, 44.73], [-0.11, 3.65, 44.8], [-0.11, 1.15, 44.8], [-0.11, 4.9, 43.01], [-12.7, 1.15, 43.01], [-12.7, 3.65, 43.01], [-12.7, 2.4, 41.2], [-0.11, 3.65, 41.2], [-0.11, 1.15, 41.2], [-0.11, 4.9, 39.4], [-12.7, 1.15, 39.4], [-12.7, 3.65, 39.4], [-12.7, 2.4, 37.6], [-0.11, 3.65, 37.6], [-0.11, 1.15, 37.6], [-0.11, 4.9, 35.79], [-12.7, 1.15, 35.79], [-12.7, 3.65, 35.79], [-12.71, 2.4, 34.04], [-0.11, 3.75, 33.97], [-0.12, 1.26, 34.02], [-0.11, 4.85, 31.99], [-12.71, 1.06, 32.19], [-12.67, 3.57, 32.18], [-12.67, 2.35, 30.56], [-0.08, 3.62, 30.34], [-0.09, 1.18, 30.32], [-1.91, 2.4, 48.19], [-3.71, 3.61, 48.44], [-3.71, 1.19, 48.44], [-3.71, 4.89, 46.77], [-1.91, 1.14, 46.6], [-1.91, 3.65, 46.6], [-1.91, 2.4, 44.73], [-3.71, 3.65, 44.8], [-3.71, 1.15, 44.8], [-3.71, 4.9, 43.01], [-1.91, 1.15, 43.01], [-1.91, 3.65, 43.01], [-1.91, 2.4, 41.2], [-3.71, 3.65, 41.2], [-3.71, 1.15, 41.2], [-3.71, 4.9, 39.4], [-1.91, 1.15, 39.4], [-1.91, 3.65, 39.4], [-1.91, 2.4, 37.6], [-3.71, 3.65, 37.6], [-3.71, 1.15, 37.6], [-3.71, 4.9, 35.79], [-1.91, 1.15, 35.79], [-1.91, 3.65, 35.79], [-1.91, 2.41, 34.03], [-3.71, 3.76, 33.97], [-3.7, 1.26, 34.02], [-3.72, 4.84, 31.97], [-1.91, 1.05, 32.15], [-1.92, 3.56, 32.15], [-1.91, 2.34, 30.53], [-3.75, 3.63, 30.32], [-3.74, 1.2, 30.33], [-5.5, 2.4, 48.19], [-7.3, 3.61, 48.44], [-7.3, 1.19, 48.44], [-7.3, 4.89, 46.77], [-5.5, 1.14, 46.6], [-5.5, 3.65, 46.6], [-5.51, 2.4, 44.73], [-7.3, 3.65, 44.8], [-7.3, 1.15, 44.8], [-7.3, 4.9, 43.01], [-5.51, 1.15, 43.01], [-5.51, 3.65, 43.01], [-5.51, 2.4, 41.2], [-7.3, 3.65, 41.2], [-7.3, 1.15, 41.2], [-7.3, 4.9, 39.4], [-5.51, 1.15, 39.4], [-5.51, 3.65, 39.4], [-5.51, 2.4, 37.6], [-7.3, 3.65, 37.6], [-7.3, 1.15, 37.6], [-7.3, 4.9, 35.79], [-5.51, 1.15, 35.79], [-5.51, 3.65, 35.79], [-5.49, 2.41, 34.04], [-7.29, 3.73, 34.01], [-7.29, 1.24, 34.04], [-7.3, 4.87, 32.06], [-5.51, 1.07, 32.18], [-5.51, 3.57, 32.18], [-5.55, 2.36, 30.54], [-7.37, 3.63, 30.42], [-7.34, 1.18, 30.38]], "relaxed_positions_A": [[-5.28, 1.12, 7.56], [-8.07, 2.05, 8.94], [-8.48, 4.5, 8.88], [-4.76, 0.99, 9.14], [-7.2, 3.46, 9.49], [-6.16, 4.88, 9.6], [-5.74, 2.48, 9.65], [-7.74, 3.39, 11.13], [-9.12, 0.88, 10.99], [-5.76, 4.3, 12.43], [-6.24, 1.81, 12.43], [-7.19, 3.29, 12.83], [-4.79, 0.79, 12.75], [-8.63, 2.27, 13.15], [-8.15, 4.77, 13.15], [-5.28, 0.69, 14.53], [-6.71, 3.19, 14.53], [-8.15, 1.61, 15.91], [-8.63, 4.11, 15.91], [-4.8, 0.59, 16.26], [-7.19, 3.09, 16.26], [-6.24, 4.57, 16.61], [-5.75, 2.07, 16.61], [-7.68, 2.99, 17.98], [-9.11, 0.49, 17.98], [-5.75, 3.91, 19.36], [-6.24, 1.41, 19.36], [-7.19, 2.89, 19.71], [-4.8, 0.4, 19.71], [-8.63, 1.88, 20.06], [-8.15, 4.38, 20.06], [-5.28, 0.3, 21.44], [-6.71, 2.8, 21.44], [-8.14, 1.21, 22.85], [-8.62, 3.72, 22.85], [-4.78, 0.19, 23.13], [-7.18, 2.69, 23.22], [-6.22, 4.18, 23.54], [-5.73, 1.67, 23.53], [-7.65, 2.57, 24.98], [-9.13, 0.1, 24.93], [-5.77, 3.59, 26.14], [-6.22, 0.95, 26.28], [-7.1, 2.5, 26.78], [-9.52, 0.04, 26.64], [-8.55, 1.43, 27.18], [-8.2, 3.93, 27.1], [-6.21, 2.46, 28.23], [-0.48, 1.12, 7.56], [-3.28, 2.05, 8.94], [-3.69, 4.5, 8.88], [-14.35, 0.99, 9.14], [-2.4, 3.46, 9.49], [-1.37, 4.88, 9.6], [-0.94, 2.48, 9.65], [-2.94, 3.39, 11.13], [-4.33, 0.88, 10.99], [-0.96, 4.3, 12.43], [-1.44, 1.81, 12.43], [-2.39, 3.29, 12.83], [-14.38, 0.79, 12.75], [-3.84, 2.27, 13.15], [-3.35, 4.77, 13.15], [-0.48, 0.69, 14.53], [-1.91, 3.19, 14.53], [-3.35, 1.61, 15.91], [-3.84, 4.11, 15.91], [0.0, 0.59, 16.26], [-2.4, 3.09, 16.26], [-1.44, 4.57, 16.61], [-0.96, 2.07, 16.61], [-2.88, 2.99, 17.98], [-4.31, 0.49, 17.98], [-0.96, 3.91, 19.36], [-1.44, 1.41, 19.36], [-2.4, 2.89, 19.71], [0.0, 0.4, 19.71], [-3.84, 1.88, 20.06], [-3.35, 4.38, 20.06], [-0.48, 0.3, 21.44], [-1.91, 2.8, 21.44], [-3.35, 1.22, 22.78], [-3.85, 3.69, 22.81], [-14.39, 0.2, 23.13], [-2.4, 2.69, 23.19], [-1.44, 4.18, 23.5], [-0.95, 1.68, 23.53], [-2.9, 2.6, 24.93], [-4.21, 0.09, 24.82], [-1.05, 3.59, 26.32], [-1.53, 0.97, 26.25], [-2.46, 2.49, 26.73], [-4.76, 4.99, 26.48], [-3.91, 1.43, 26.99], [-3.48, 3.95, 27.06], [-1.86, 2.35, 28.3], [-10.07, 1.12, 7.56], [-12.87, 2.05, 8.94], [-13.28, 4.5, 8.88], [-9.56, 0.99, 9.14], [-11.99, 3.46, 9.49], [-10.96, 4.88, 9.6], [-10.54, 2.48, 9.65], [-12.53, 3.39, 11.13], [-13.92, 0.88, 10.99], [-10.55, 4.3, 12.43], [-11.03, 1.81, 12.43], [-11.98, 3.29, 12.83], [-9.58, 0.79, 12.75], [-13.43, 2.27, 13.15], [-12.94, 4.77, 13.15], [-10.07, 0.69, 14.53], [-11.5, 3.19, 14.53], [-12.94, 1.61, 15.91], [-13.43, 4.11, 15.91], [-9.59, 0.59, 16.26], [-11.99, 3.09, 16.26], [-11.03, 4.57, 16.61], [-10.55, 2.07, 16.61], [-12.47, 2.99, 17.98], [-13.9, 0.49, 17.98], [-10.55, 3.91, 19.36], [-11.03, 1.41, 19.36], [-11.99, 2.89, 19.71], [-9.59, 0.4, 19.71], [-13.43, 1.88, 20.06], [-12.94, 4.38, 20.06], [-10.07, 0.3, 21.44], [-11.5, 2.8, 21.44], [-12.93, 1.21, 22.84], [-13.41, 3.71, 22.8], [-9.58, 0.2, 23.17], [-11.98, 2.7, 23.19], [-11.02, 4.19, 23.52], [-10.52, 1.69, 23.52], [-12.35, 2.64, 24.97], [-13.89, 0.07, 24.82], [-10.62, 3.65, 26.61], [-10.95, 1.1, 26.49], [-12.09, 2.54, 26.78], [-0.06, 0.03, 26.48], [-13.59, 1.51, 26.82], [-13.1, 4.05, 26.99], [-12.01, 2.35, 28.43], [-9.09, 2.39, 48.19], [-10.89, 3.61, 48.44], [-10.89, 1.19, 48.44], [-10.88, 4.89, 46.77], [-9.09, 1.13, 46.6], [-9.09, 3.65, 46.6], [-9.09, 2.39, 44.73], [-10.89, 3.65, 44.8], [-10.89, 1.15, 44.8], [-10.89, 4.89, 43.01], [-9.09, 1.15, 43.01], [-9.09, 3.64, 43.01], [-9.09, 2.4, 41.2], [-10.89, 3.65, 41.2], [-10.89, 1.14, 41.2], [-10.89, 4.89, 39.4], [-9.09, 1.15, 39.4], [-9.09, 3.64, 39.4], [-9.09, 2.4, 37.59], [-10.89, 3.65, 37.59], [-10.89, 1.14, 37.59], [-10.89, 4.89, 35.79], [-9.09, 1.15, 35.79], [-9.09, 3.64, 35.79], [-9.08, 2.4, 34.07], [-10.9, 3.77, 33.99], [-10.89, 1.28, 34.0], [-10.88, 4.84, 32.05], [-9.07, 1.04, 32.25], [-9.09, 3.56, 32.26], [-9.09, 2.34, 30.67], [-10.79, 3.61, 30.37], [-10.84, 1.16, 30.39], [-12.68, 2.39, 48.19], [-0.1, 3.61, 48.44], [-0.1, 1.19, 48.44], [-0.1, 4.89, 46.77], [-12.68, 1.13, 46.6], [-12.68, 3.65, 46.6], [-12.68, 2.39, 44.73], [-0.1, 3.65, 44.8], [-0.1, 1.15, 44.8], [-0.1, 4.89, 43.01], [-12.68, 1.15, 43.01], [-12.68, 3.64, 43.01], [-12.68, 2.4, 41.2], [-0.1, 3.65, 41.2], [-0.1, 1.14, 41.2], [-0.1, 4.89, 39.4], [-12.68, 1.15, 39.4], [-12.68, 3.64, 39.4], [-12.68, 2.4, 37.59], [-0.1, 3.65, 37.59], [-0.1, 1.14, 37.59], [-0.1, 4.89, 35.79], [-12.68, 1.15, 35.79], [-12.68, 3.64, 35.79], [-12.69, 2.41, 34.04], [-0.09, 3.81, 33.94], [-0.11, 1.31, 34.0], [-0.1, 4.82, 31.97], [-12.7, 1.02, 32.18], [-12.66, 3.53, 32.16], [-12.67, 2.3, 30.56], [-0.08, 3.59, 30.32], [-0.06, 1.16, 30.27], [-1.89, 2.39, 48.19], [-3.69, 3.61, 48.44], [-3.69, 1.19, 48.44], [-3.69, 4.89, 46.77], [-1.89, 1.13, 46.6], [-1.89, 3.65, 46.6], [-1.9, 2.39, 44.73], [-3.69, 3.65, 44.8], [-3.69, 1.15, 44.8], [-3.69, 4.89, 43.01], [-1.9, 1.15, 43.01], [-1.9, 3.64, 43.01], [-1.9, 2.4, 41.2], [-3.69, 3.65, 41.2], [-3.69, 1.14, 41.2], [-3.69, 4.89, 39.4], [-1.9, 1.15, 39.4], [-1.9, 3.64, 39.4], [-1.9, 2.4, 37.59], [-3.69, 3.65, 37.59], [-3.69, 1.14, 37.59], [-3.69, 4.89, 35.79], [-1.9, 1.15, 35.79], [-1.9, 3.64, 35.79], [-1.9, 2.42, 34.04], [-3.7, 3.81, 33.95], [-3.68, 1.31, 34.0], [-3.71, 4.82, 31.96], [-1.9, 1.01, 32.12], [-1.91, 3.52, 32.15], [-1.9, 2.31, 30.53], [-3.72, 3.59, 30.3], [-3.74, 1.16, 30.28], [-5.49, 2.39, 48.19], [-7.29, 3.61, 48.44], [-7.29, 1.19, 48.44], [-7.29, 4.89, 46.77], [-5.49, 1.13, 46.6], [-5.49, 3.65, 46.6], [-5.49, 2.39, 44.73], [-7.29, 3.65, 44.8], [-7.29, 1.15, 44.8], [-7.29, 4.89, 43.01], [-5.49, 1.15, 43.01], [-5.49, 3.64, 43.01], [-5.49, 2.4, 41.2], [-7.29, 3.65, 41.2], [-7.29, 1.14, 41.2], [-7.29, 4.89, 39.4], [-5.49, 1.15, 39.4], [-5.49, 3.64, 39.4], [-5.49, 2.4, 37.59], [-7.29, 3.65, 37.59], [-7.29, 1.14, 37.59], [-7.29, 4.89, 35.79], [-5.49, 1.15, 35.79], [-5.49, 3.64, 35.79], [-5.48, 2.41, 34.04], [-7.27, 3.78, 33.98], [-7.28, 1.29, 34.02], [-7.29, 4.84, 32.05], [-5.49, 1.03, 32.16], [-5.5, 3.54, 32.15], [-5.54, 2.32, 30.55], [-7.36, 3.61, 30.39], [-7.33, 1.16, 30.34]], "largest_force_eV_per_A": 0.169}, "notes_on_the_results": {"warnings": ["AlF₃'s bare levels, and so the dipole, are those of its partly filled plane, and may be far from a real surface's. So may the line-up, where the crystals hardly bond."]}, "run_times": ["structure search with the learned potential PET-MAD and D3 (276 atoms): 1,025 s on 16 vCPUs (Intel Xeon).", "r²SCAN+rVV10 potentials and edges of a bulk crystal in our DFT code, 2 runs (3 to 8 atoms): 3 to 9 s each on 16 vCPUs (AMD EPYC).", "HSE06 band edges of a bulk crystal in our DFT code, 2 runs (3 to 8 atoms): 7 to 10 s each on 16 vCPUs (Intel Xeon).", "r²SCAN+rVV10 relaxation of a slab in our DFT code, 3 runs (132 to 276 atoms): 102 to 1,395 s each on 16 vCPUs (AMD EPYC).", "r²SCAN+rVV10 single point of a slab in our DFT code, 3 runs (132 to 276 atoms): 51 to 205 s each on 16 vCPUs (AMD EPYC)."]}